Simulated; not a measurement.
{"material": "Fd-3m Si(100) on Fm-3m CaSe(100)", "family": "junctions of semiconductors and insulators", "design": {"substrate": "CaSe", "film": "Si", "fit": 1}, "method": "One abrupt interface between two stoichiometric slabs in vacuum, at 0 K, with the film strained to the substrate. Indices are on the axes of each space group's standard setting. Each crystal was relaxed beforehand in r²SCAN+rVV10 in VASP. The learned potential PET-MAD ranked its faces and endings, and with D3 chose the arrangement, and but for magnetic metals and some other magnets set the film's thinning and inner displacements and each slab's far face, which DFT holds as they are. r²SCAN+rVV10 in our DFT code (PAW, 480 eV, dipole correction) relaxed up to 6 Å on each side of the interface, and the same atoms of each slab alone, for up to three pairs of endings. The values are those of the pair with the highest work of separation less the cost of its two cuts, which is the potential's less what the bare slabs gain in DFT. Band edges are those of the unstrained bulk crystals in HSE06, plus any spin–orbit shift from r²SCAN in VASP, lined up by the atoms' potentials in each slab's middle, and followed to the interface along any field there.", "check_against_measurements": {"summary": "The valence offsets were compared with published measurements on 103 pairs, whatever face was measured, and the conduction offsets on 40, many of them derived from measured gaps. They were 0.91 and 0.93 eV off (root mean square). Half of the valence offsets were within 0.38 eV, but 19 missed by over 1 eV, and the worst by 3.9 eV. Sorted afterwards, those with a face that is said to be made neutral by a partly filled plane, or with a warning of a field, did no better than predicting no change, and those with a gap of over 6 eV were about 1.2 eV off. The work and the dipole are unchecked. About a fifth of the library was added after this comparison: most of its magnets, ordered alloys and semimetals, every crystal of over 24 atoms, and those with Pr, Nd or a noble gas.", "properties": {"valence offset": {"bar": "missed, with a mean error in a change of 0.92 eV, against a bar of 0.35 and 1.76 for predicting no change", "least_change_taken_as_resolved": "0.95 eV"}, "conduction offset": {"bar": "missed, with a mean error in a change of 0.70 eV, against a bar of 0.35 and 1.42 for predicting no change", "least_change_taken_as_resolved": "0.95 eV"}}}, "known_limit": "Our DFT code often warns that a k-mesh, which is shifted off Γ, lacks the crystal's symmetry. For 107 bulk crystals with that warning, the HSE06 gaps were within 0.1 eV of VASP's. Its effect on the slabs is untested.", "warnings": ["Nothing tests how far the two crystals would react in time, or whether this interface could be grown. Other faces, endings or oxygen contents can give very different values."], "caution": "Some of these results are doubtful; see the notes after them.", "substrate": {"formula": "CaSe", "space_group": "Fm-3m", "lattice_lengths_A": [5.92, 5.92, 5.92], "face": "(100)", "cells_in_the_ending": 1, "outer_planes_before_relaxing": "CaSe, CaSe at 3.0 Å", "on_the_relaxed_bare_face": "each element's outermost atom lies at a depth of 0.0 Å for Se and 0.1 Å for Ca", "hse06_gap_eV": 2.85, "r2scan_rvv10_gap_without_spin_orbit_coupling_eV": 2.46, "spin_orbit_coupling_included": true, "bare_ionisation_energy_eV": 5.03, "bare_electron_affinity_eV": 2.19}, "film": {"formula": "Si", "space_group": "Fd-3m", "lattice_lengths_A": [5.431, 5.431, 5.431], "face": "(100)", "cells_in_the_ending": 1, "outer_planes_before_relaxing": "Si, Si at 1.4 Å, Si at 2.7 Å", "note": "The lattice lengths are the unstrained crystal's, and the bare levels the strained film's.", "hse06_gap_eV": 1.12, "r2scan_rvv10_gap_without_spin_orbit_coupling_eV": 0.72, "spin_orbit_coupling_included": false, "bare_ionisation_energy_eV": 5.16, "bare_electron_affinity_eV": 4.05}, "fit": "5 cells of Si(100) on 4 of CaSe(100), with [031] along [011], in 70.1 Å² and 151 atoms; the film is strained by −2.5% and −2.5% in the plane and +2.2% along its normal", "values": {"valence_offset_eV": 1.61, "conduction_offset_eV": -0.12, "work_of_separation_J_per_m2": 0.72, "shortest_distance_across_A": 2.48, "interface_dipole_eV": 1.74, "alignment": "between types I and II, as the two conduction edges are nearly level"}, "standard_errors": {}, "definitions": {"valence_offset_eV": "The film's valence edge less the substrate's.", "conduction_offset_eV": "The film's conduction edge less the substrate's.", "work_of_separation_J_per_m2": "The energy to part the interface into two relaxed slabs, with the film still strained.", "shortest_distance_across_A": "The shortest distance between an atom of the substrate and one of the film.", "interface_dipole_eV": "How far joining raises the film's levels against the substrate's, from where a common vacuum level puts them."}, "search": ["the learned potential PET-MAD, with D3's dispersion, relaxed 32 placings, and has a work of separation of 0.74 J/m² for this one", "CaSe ends, before relaxing and in one cell of its face, in CaSe, CaSe at 3.0 Å", "Si ends, before relaxing and in one cell of its face, in Si, Si at 1.4 Å, Si at 2.7 Å", "the far face of Si, away from the interface, is capped with hydrogen, which the count of atoms includes"], "other_endings": [], "bonding": "shortest distance across 2.48 Å (Si–Se, the film's atom first); contacts within 1.17 times their covalent radii and 0.7 Å of both atoms' shortest: Si–Se 2.9 per nm² at 2.48–2.64 Å, Si–Ca 4.3 per nm² at 2.89–2.91 Å", "structure": {"cell_A": [[8.373, 0.0, 0.0], [0.0, 8.373, 0.0], [0.0, 0.0, 57.6]], "symbols": "Ca Se Ca Se Ca Se Ca Se Ca Se Ca Se Ca Se Ca Se Ca Se Ca Se Ca Se Ca Se Ca Se Ca Se Ca Se Ca Se Ca Se Ca Se Ca Se Ca Se Ca Se Ca Se Ca Se Ca Se Ca Se Ca Se Ca Se Ca Se Si Si Si Si Si Si Si Si Si Si Si Si Si Si Si Si Si H H Si Si Si Si Si Si Si Si Si Si Si Si Si Si Si Si Si H H Si Si Si Si Si Si Si Si Si Si Si Si Si Si Si Si Si H H Si Si Si Si Si Si Si Si Si Si Si Si Si Si Si Si Si H H Si Si Si Si Si Si Si Si Si Si Si Si Si Si Si Si Si H H", "substrate_atoms": 56, "positions_from_the_learned_potential_A": [[0.0, 8.37, 6.96], [2.09, 2.09, 6.85], [2.09, 2.09, 9.81], [8.37, 8.37, 9.85], [0.0, 0.0, 12.79], [2.09, 2.09, 12.79], [2.09, 2.09, 15.75], [0.0, 0.0, 15.75], [0.0, 0.0, 18.71], [2.09, 2.09, 18.71], [2.08, 2.11, 21.63], [8.33, 0.02, 21.72], [0.25, 0.03, 24.8], [2.11, 2.16, 24.42], [0.0, 4.19, 6.96], [2.09, 6.28, 6.85], [2.09, 6.28, 9.81], [8.37, 4.19, 9.85], [0.0, 4.19, 12.79], [2.09, 6.28, 12.79], [2.09, 6.28, 15.75], [0.0, 4.19, 15.75], [0.0, 4.19, 18.71], [2.09, 6.28, 18.71], [2.08, 6.27, 21.63], [8.3, 4.17, 21.7], [0.05, 4.21, 24.72], [2.08, 6.24, 24.43], [4.19, 8.37, 6.96], [6.28, 2.09, 6.85], [6.28, 2.09, 9.81], [4.18, 8.37, 9.85], [4.19, 0.0, 12.79], [6.28, 2.09, 12.79], [6.28, 2.09, 15.75], [4.19, 0.0, 15.75], [4.19, 0.0, 18.71], [6.28, 2.09, 18.71], [6.26, 2.07, 21.6], [4.22, 8.37, 21.67], [4.04, 8.32, 24.62], [6.11, 1.99, 25.27], [4.19, 4.19, 6.96], [6.28, 6.28, 6.85], [6.28, 6.28, 9.81], [4.18, 4.19, 9.85], [4.19, 4.19, 12.79], [6.28, 6.28, 12.79], [6.28, 6.28, 15.75], [4.19, 4.19, 15.75], [4.19, 4.19, 18.71], [6.28, 6.28, 18.71], [6.31, 6.3, 21.67], [4.25, 4.2, 21.69], [4.11, 4.21, 24.67], [6.3, 6.29, 25.1], [5.48, 2.04, 49.36], [7.3, 2.58, 48.04], [6.46, 4.25, 46.66], [4.78, 3.44, 45.27], [5.61, 1.76, 43.89], [7.29, 2.6, 42.5], [6.45, 4.27, 41.11], [4.78, 3.43, 39.72], [5.61, 1.76, 38.34], [7.29, 2.6, 36.95], [6.45, 4.27, 35.56], [4.78, 3.43, 34.17], [5.61, 1.76, 32.78], [7.29, 2.59, 31.35], [6.46, 4.26, 29.93], [4.69, 3.41, 28.66], [5.0, 1.47, 27.37], [5.72, 1.58, 50.75], [4.82, 3.35, 49.55], [7.16, 7.06, 49.36], [0.61, 7.6, 48.04], [8.14, 0.9, 46.66], [6.46, 0.09, 45.27], [7.29, 6.78, 43.89], [0.59, 7.62, 42.5], [8.13, 0.92, 41.11], [6.45, 0.08, 39.72], [7.29, 6.78, 38.34], [0.59, 7.62, 36.95], [8.13, 0.92, 35.56], [6.45, 0.08, 34.17], [7.29, 6.78, 32.78], [0.55, 7.7, 31.4], [8.12, 0.94, 29.89], [6.4, 0.0, 28.55], [7.65, 6.98, 27.14], [7.39, 6.6, 50.75], [6.49, 0.0, 49.55], [2.13, 0.36, 49.36], [3.95, 0.9, 48.04], [3.12, 2.58, 46.66], [1.43, 1.76, 45.27], [2.26, 0.08, 43.89], [3.94, 0.92, 42.5], [3.1, 2.6, 41.11], [1.43, 1.76, 39.72], [2.26, 0.08, 38.34], [3.94, 0.92, 36.95], [3.1, 2.6, 35.56], [1.43, 1.76, 34.17], [2.26, 0.08, 32.78], [3.96, 0.87, 31.43], [3.11, 2.57, 30.13], [1.54, 1.8, 28.6], [2.74, 0.32, 27.23], [2.37, 8.27, 50.75], [1.47, 1.68, 49.55], [3.81, 5.39, 49.36], [5.63, 5.93, 48.04], [4.79, 7.6, 46.66], [3.11, 6.78, 45.27], [3.94, 5.11, 43.89], [5.61, 5.95, 42.5], [4.78, 7.62, 41.11], [3.1, 6.78, 39.72], [3.94, 5.11, 38.34], [5.61, 5.95, 36.95], [4.78, 7.62, 35.56], [3.1, 6.78, 34.17], [3.94, 5.11, 32.78], [5.64, 5.89, 31.4], [4.81, 7.55, 30.04], [3.09, 6.83, 28.64], [3.32, 4.83, 27.45], [4.04, 4.92, 50.75], [3.14, 6.7, 49.55], [0.46, 3.71, 49.36], [2.28, 4.25, 48.04], [1.44, 5.93, 46.66], [8.13, 5.11, 45.27], [0.59, 3.43, 43.89], [2.26, 4.27, 42.5], [1.43, 5.95, 41.11], [8.13, 5.11, 39.72], [0.59, 3.43, 38.34], [2.26, 4.27, 36.95], [1.43, 5.95, 35.56], [8.13, 5.11, 34.17], [0.59, 3.43, 32.78], [2.24, 4.32, 31.4], [1.39, 6.04, 30.03], [8.13, 5.19, 28.58], [1.19, 3.76, 27.42], [0.69, 3.25, 50.75], [8.17, 5.03, 49.55]], "relaxed_positions_A": [[0.0, 8.37, 6.96], [2.09, 2.09, 6.85], [2.09, 2.09, 9.81], [8.37, 8.37, 9.85], [0.0, 0.0, 12.79], [2.09, 2.09, 12.79], [2.09, 2.09, 15.75], [0.0, 0.0, 15.75], [0.0, 0.0, 18.71], [2.09, 2.09, 18.71], [2.06, 2.13, 21.66], [8.33, 0.04, 21.69], [0.2, 0.05, 24.71], [2.03, 2.23, 24.49], [0.0, 4.19, 6.96], [2.09, 6.28, 6.85], [2.09, 6.28, 9.81], [8.37, 4.19, 9.85], [0.0, 4.19, 12.79], [2.09, 6.28, 12.79], [2.09, 6.28, 15.75], [0.0, 4.19, 15.75], [0.0, 4.19, 18.71], [2.09, 6.28, 18.71], [2.06, 6.29, 21.62], [8.29, 4.19, 21.72], [0.05, 4.29, 24.75], [2.07, 6.28, 24.4], [4.19, 8.37, 6.96], [6.28, 2.09, 6.85], [6.28, 2.09, 9.81], [4.18, 8.37, 9.85], [4.19, 0.0, 12.79], [6.28, 2.09, 12.79], [6.28, 2.09, 15.75], [4.19, 0.0, 15.75], [4.19, 0.0, 18.71], [6.28, 2.09, 18.71], [6.26, 2.1, 21.63], [4.19, 8.4, 21.66], [4.03, 8.36, 24.57], [6.14, 2.02, 25.21], [4.19, 4.19, 6.96], [6.28, 6.28, 6.85], [6.28, 6.28, 9.81], [4.18, 4.19, 9.85], [4.19, 4.19, 12.79], [6.28, 6.28, 12.79], [6.28, 6.28, 15.75], [4.19, 4.19, 15.75], [4.19, 4.19, 18.71], [6.28, 6.28, 18.71], [6.29, 6.31, 21.72], [4.23, 4.2, 21.65], [4.1, 4.23, 24.59], [6.28, 6.33, 24.92], [5.51, 1.96, 49.32], [7.34, 2.5, 48.0], [6.5, 4.17, 46.61], [4.81, 3.35, 45.23], [5.65, 1.68, 43.84], [7.32, 2.52, 42.46], [6.48, 4.19, 41.07], [4.81, 3.35, 39.68], [5.65, 1.68, 38.29], [7.32, 2.52, 36.9], [6.48, 4.19, 35.52], [4.81, 3.35, 34.13], [5.65, 1.68, 32.74], [7.34, 2.5, 31.31], [6.53, 4.16, 29.88], [4.74, 3.33, 28.64], [5.07, 1.4, 27.36], [5.75, 1.49, 50.71], [4.85, 3.27, 49.51], [7.19, 6.98, 49.32], [0.64, 7.52, 48.0], [8.17, 0.82, 46.61], [6.49, 0.01, 45.23], [7.32, 6.7, 43.84], [0.62, 7.54, 42.46], [8.16, 0.84, 41.07], [6.48, 0.0, 39.68], [7.32, 6.7, 38.29], [0.62, 7.54, 36.9], [8.16, 0.84, 35.52], [6.48, 0.0, 34.13], [7.32, 6.7, 32.74], [0.59, 7.58, 31.36], [8.15, 0.83, 29.87], [6.44, -0.09, 28.53], [7.69, 6.97, 27.06], [7.43, 6.52, 50.71], [6.53, -0.08, 49.51], [2.17, 0.28, 49.32], [3.99, 0.82, 48.0], [3.15, 2.5, 46.61], [1.46, 1.68, 45.23], [2.3, 0.0, 43.84], [3.97, 0.84, 42.46], [3.14, 2.52, 41.07], [1.46, 1.68, 39.68], [2.3, 0.0, 38.29], [3.97, 0.84, 36.9], [3.14, 2.52, 35.52], [1.46, 1.68, 34.13], [2.3, 0.0, 32.74], [4.01, 0.77, 31.4], [3.17, 2.48, 30.11], [1.59, 1.63, 28.6], [2.84, 0.25, 27.22], [2.4, 8.19, 50.71], [1.5, 1.6, 49.51], [3.84, 5.31, 49.32], [5.66, 5.84, 48.0], [4.82, 7.52, 46.61], [3.14, 6.7, 45.23], [3.97, 5.03, 43.84], [5.65, 5.86, 42.46], [4.81, 7.54, 41.07], [3.14, 6.7, 39.68], [3.97, 5.03, 38.29], [5.65, 5.86, 36.9], [4.81, 7.54, 35.52], [3.14, 6.7, 34.13], [3.97, 5.03, 32.74], [5.69, 5.79, 31.36], [4.85, 7.46, 30.02], [3.16, 6.77, 28.61], [3.53, 4.84, 27.36], [4.08, 4.84, 50.71], [3.18, 6.62, 49.51], [0.49, 3.63, 49.32], [2.31, 4.17, 48.0], [1.47, 5.85, 46.61], [8.16, 5.03, 45.23], [0.62, 3.35, 43.84], [2.3, 4.19, 42.46], [1.46, 5.86, 41.07], [8.16, 5.03, 39.68], [0.62, 3.35, 38.29], [2.3, 4.19, 36.9], [1.46, 5.86, 35.52], [8.16, 5.03, 34.13], [0.62, 3.35, 32.74], [2.28, 4.23, 31.35], [1.44, 5.95, 29.95], [8.14, 5.13, 28.46], [1.53, 3.76, 27.76], [0.73, 3.17, 50.71], [8.2, 4.95, 49.51]], "largest_force_eV_per_A": 0.033}, "notes_on_the_results": {"warnings": ["Alone, the slab of Si has rearranged, moving an atom of Si by 1.2 Å. Its bare levels are that slab's, and the work is measured against it."]}, "run_times": ["structure search with the learned potential PET-MAD and D3 (151 atoms): 294 s on 16 vCPUs (AMD EPYC).", "r²SCAN+rVV10 potentials and edges of a bulk crystal in our DFT code, 2 runs (2 atoms): 5 to 9 s each on 16 vCPUs (AMD EPYC, Intel Xeon).", "HSE06 band edges of a bulk crystal in our DFT code, 2 runs (2 atoms): 5 to 6 s each on 16 vCPUs (AMD EPYC, Intel Xeon).", "r²SCAN+rVV10 relaxation of a slab in our DFT code, 3 runs (56 to 151 atoms): 32 to 318 s each on 16 vCPUs (AMD EPYC).", "r²SCAN+rVV10 single point of a slab in our DFT code, 3 runs (56 to 151 atoms): 65 to 256 s each on 16 vCPUs (AMD EPYC, Intel Xeon)."]}